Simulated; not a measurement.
{"title": "Ordered monolayers of R–SH (R = octyl) on bare Pt(111)", "method": "Plane-wave PAW DFT in VASP 6.6.1, at 0 K with no vibrations. rev-vdW-DF2 relaxed the structures, and r²SCAN+rVV10, optB88-vdW and BEEF-vdW are single points on those. The three vdW-DFs use VASP's recommended PAW datasets at 500 eV, and r²SCAN+rVV10 harder ones at 600 eV. The single points have real-space projectors, a dipole correction and on a metal a finer mesh of k-points than the relaxations. Smearing is Gaussian, of 0.15 eV on a metal and otherwise 0.03, and energies are extrapolated to none. At each density, rigid molecules with extended chains were packed from random starts, the learned potential PET-MAD-S with D3 relaxed and varied the best of those, and DFT relaxed the lowest few. The free molecule is the lowest of up to four conformers, with its chain extended.", "known_errors": "This kind of calculation missed our marks against measured monolayers, each of which was compared at its measured density, or else at the one with the lowest energy per molecule. For 33 layers the change of work function was off by 0.5 to 0.6 eV (69 to 87%, by the functional), mostly too negative, which is about as poor as guessing one value. Only 8 of those were measured from a clean face, and there rev-vdW-DF2 was off by 0.4 eV (56%). The tilts of 22 were off by 23° (109%), mostly too large. The thicknesses of 13 were off by 18%, and the densities of 18 by 19%, both mostly too small. The energies are unchecked. A second, harder search of 55 random layers found a packing over 0.1 eV lower for 3 of them, by up to 0.3 eV (16%). It moved their changes of work function, which depend strongly on the packing, by about 0.14 eV (12%) on average, and by up to 1.6 eV. Finer k-points moved 16 layers' energies by at most 0.02 eV (0.3% on average). The layer is a perfect crystal with at most three molecules in its cell, on a flat face. So small a cell can space the heads unevenly, which overstates a layer's crowding. A real layer has disordered chains, domains and pinholes, and may rebuild the face, as thiolates do on Cu, Ag and Au by binding adatoms. The search started from the stated form of the head, with acidic protons free to move, so another form may be lower. No barrier to forming the layer, or to its falling apart, was calculated. The energies leave out the entropy that a gas loses on binding, and any solvent, so they don't by themselves say which density forms. ", "face": {"name": "bare Pt(111)", "made": "The slab was cut from the bulk crystal, with 4 atomic layers. The lowest 2 are held at the bulk's places. It keeps the lattice constants of r²SCAN+rVV10, and was relaxed again in each layer's own cell."}, "molecule": {"formula": "C₈H₁₈S", "smiles": "SCCCCCCCC", "R": "octyl"}, "equation": "R–SH → RS* + ½ H₂", "notation": "* marks what is on the face, and a negative energy is downhill from the clean face and the gas. A tilt is from the face's normal, and the thickness runs from the clean face's highest atom to each molecule's highest, both other than H, and is averaged over the cell's molecules. The change of work function is that of the vacuum level over the face, against that under the slab.", "layers": [{"molecules_per_nm²": 5.0, "area_per_molecule_Å²": 20.0, "molecules_in_the_cell": 1, "k_points": "10×10", "energy_of_the_equation_per_molecule_eV": {"rev-vdW-DF2": -2.0, "r²SCAN+rVV10": -2.17, "optB88-vdW": -2.19, "BEEF-vdW": -1.39}, "energy_per_area_in_rev-vdW-DF2_eV_per_nm²": -10.0, "change_of_work_function_eV": {"rev-vdW-DF2": -2.37, "r²SCAN+rVV10": -2.34, "optB88-vdW": -2.31, "BEEF-vdW": -2.19}, "work_function_of_the_clean_slab_eV": {"rev-vdW-DF2": 5.99, "r²SCAN+rVV10": 5.84, "optB88-vdW": 5.99, "BEEF-vdW": 5.92}, "tilt_of_each_tail_degrees": [31], "thickness_Å": 10.9, "gauche_bonds_within_the_cell's_tails": 0, "each_molecule's_bonds_to_the_face_Å": ["S–Pt 2.32, S–Pt 2.33"], "packings_relaxed_with_the_potential": 50, "DFT's_other_packings_above_it_eV_per_molecule": [0.01, 0.12]}, {"molecules_per_nm²": 4.28, "area_per_molecule_Å²": 23.4, "molecules_in_the_cell": 2, "k_points": "4×9", "energy_of_the_equation_per_molecule_eV": {"rev-vdW-DF2": -2.13, "r²SCAN+rVV10": -2.29, "optB88-vdW": -2.3, "BEEF-vdW": -1.55}, "energy_per_area_in_rev-vdW-DF2_eV_per_nm²": -9.1, "change_of_work_function_eV": {"rev-vdW-DF2": -2.24, "r²SCAN+rVV10": -2.21, "optB88-vdW": -2.18, "BEEF-vdW": -2.06}, "work_function_of_the_clean_slab_eV": {"rev-vdW-DF2": 5.99, "r²SCAN+rVV10": 5.84, "optB88-vdW": 5.99, "BEEF-vdW": 5.92}, "tilt_of_each_tail_degrees": [40, 39], "thickness_Å": 9.8, "gauche_bonds_within_the_cell's_tails": 0, "each_molecule's_bonds_to_the_face_Å": ["S–Pt 2.31, S–Pt 2.32", "S–Pt 2.31, S–Pt 2.32"], "packings_relaxed_with_the_potential": 80, "DFT's_other_packings_above_it_eV_per_molecule": [0.0, 0.04]}, {"molecules_per_nm²": 3.75, "area_per_molecule_Å²": 26.7, "molecules_in_the_cell": 1, "k_points": "9×9", "energy_of_the_equation_per_molecule_eV": {"rev-vdW-DF2": -2.22, "r²SCAN+rVV10": -2.39, "optB88-vdW": -2.38, "BEEF-vdW": -1.62}, "energy_per_area_in_rev-vdW-DF2_eV_per_nm²": -8.3, "change_of_work_function_eV": {"rev-vdW-DF2": -2.1, "r²SCAN+rVV10": -2.08, "optB88-vdW": -2.07, "BEEF-vdW": -1.94}, "work_function_of_the_clean_slab_eV": {"rev-vdW-DF2": 5.97, "r²SCAN+rVV10": 5.82, "optB88-vdW": 5.98, "BEEF-vdW": 5.91}, "tilt_of_each_tail_degrees": [49], "thickness_Å": 8.7, "gauche_bonds_within_the_cell's_tails": 0, "each_molecule's_bonds_to_the_face_Å": ["S–Pt 2.31, S–Pt 2.32, S–Pt 2.90"], "packings_relaxed_with_the_potential": 59, "DFT's_other_packings_above_it_eV_per_molecule": [0.01, 0.04]}], "between_the_densities": {"molecules_per_nm²_with_the_lowest_energy_per_molecule": {"rev-vdW-DF2": 3.75, "r²SCAN+rVV10": 3.75, "optB88-vdW": 3.75, "BEEF-vdW": 3.75}, "one_density_is_within_0.05_eV_of_the_lowest_in_every_method": true, "energy_of_each_added_molecule_eV": {"from 3.75 to 4.28 per nm²": {"rev-vdW-DF2": -1.5, "r²SCAN+rVV10": -1.6, "optB88-vdW": -1.7, "BEEF-vdW": -1.0}, "from 4.28 to 5.00 per nm²": {"rev-vdW-DF2": -1.2, "r²SCAN+rVV10": -1.4, "optB88-vdW": -1.5, "BEEF-vdW": -0.4}}, "note": "An added molecule's energy is a small difference between two layers, which magnifies their errors several times."}, "structure_of_one_layer": {"molecules_per_nm²": 5.0, "cell_Å": [[-4.163, 2.404, 0.0], [0.0, -4.807, 0.0], [0.0, 0.0, 36.0]], "atoms_Å": ["Pt -1.39 -0.80 1.00 held", "Pt 0.00 -1.60 3.27 held", "Pt -2.77 -0.04 5.57", "Pt -1.53 -0.85 7.98", "Pt -2.78 1.60 1.00 held", "Pt -1.39 0.80 3.27 held", "Pt -4.20 2.43 5.58", "Pt -2.87 -3.27 7.73", "Pt 0.00 -3.21 1.00 held", "Pt -2.78 -1.60 3.27 held", "Pt -1.38 -2.40 5.53", "Pt -4.27 -0.90 7.98", "S -0.90 -2.13 9.82", "C 0.38 -1.26 10.81", "C -0.18 -0.92 12.19", "C 0.78 -0.04 12.99", "C 0.26 0.33 14.37", "C 1.22 1.23 15.14", "C 0.74 1.61 16.54", "C 1.73 2.51 17.29", "C 1.27 2.87 18.70", "H 0.67 -0.35 10.27", "H 1.26 -1.92 10.86", "H -0.41 -1.84 12.75", "H -1.14 -0.38 12.06", "H 0.98 0.88 12.41", "H 1.76 -0.56 13.08", "H 0.07 -0.59 14.96", "H -0.73 0.83 14.28", "H 2.20 0.73 15.21", "H 1.39 2.16 14.55", "H -0.24 2.12 16.48", "H 0.57 0.69 17.13", "H 1.89 3.43 16.70", "H 2.71 2.00 17.33", "H 1.14 1.96 19.32", "H 2.01 3.52 19.21", "H 0.31 3.40 18.69"]}, "run_times": ["rev-vdW-DF2 relaxation of a molecule in VASP, with the learned potential PET-MAD-S choosing the steps, 2 runs (27 atoms): 268 to 273 s each on 32 vCPUs (AMD EPYC).", "single points of a molecule in VASP, in rev-vdW-DF2, optB88-vdW, BEEF-vdW (27 atoms): 271 s on 32 vCPUs (AMD EPYC).", "single points of a molecule in VASP, in r²SCAN+rVV10 (27 atoms): 659 s on 32 vCPUs (AMD EPYC).", "rev-vdW-DF2 relaxation of a molecule in VASP, with the learned potential PET-MAD-S choosing the steps (2 atoms): 160 s on 8 vCPUs (AMD EPYC).", "single points of a molecule in VASP, in rev-vdW-DF2, optB88-vdW, BEEF-vdW (2 atoms): 206 s on 8 vCPUs (AMD EPYC).", "single points of a molecule in VASP, in r²SCAN+rVV10 (2 atoms): 183 s on 8 vCPUs (AMD EPYC).", "search over packings with the learned potential PET-MAD-S and D3, 2 runs (38 to 42 atoms): 231 to 255 s each on 16 vCPUs (AMD EPYC).", "rev-vdW-DF2 relaxation in VASP, with the learned potential PET-MAD-S choosing the steps, 14 runs (12 to 42 atoms): 644 to 5,605 s each on 16 vCPUs (AMD EPYC, Intel Xeon).", "single points in VASP, in rev-vdW-DF2, optB88-vdW, BEEF-vdW, 7 runs (12 to 42 atoms): 1,459 to 6,411 s each on 16 vCPUs (AMD EPYC, Intel Xeon).", "single points in VASP, in r²SCAN+rVV10, 6 runs (12 to 80 atoms): 1,723 to 6,080 s each on 32 vCPUs (AMD EPYC, Intel Xeon).", "single points in VASP, in rev-vdW-DF2, with spin, 2 runs (38 to 42 atoms): 1,127 to 1,221 s each on 16 vCPUs (AMD EPYC).", "search over packings with the learned potential PET-MAD-S and D3 (80 atoms): 477 s on 32 vCPUs (AMD EPYC).", "rev-vdW-DF2 relaxation in VASP, with the learned potential PET-MAD-S choosing the steps, 3 runs (80 atoms): 3,915 to 7,478 s each on 32 vCPUs (AMD EPYC).", "single points in VASP, in rev-vdW-DF2, optB88-vdW, BEEF-vdW (80 atoms): 1,882 s on 32 vCPUs (AMD EPYC).", "single points in VASP, in rev-vdW-DF2, with spin (80 atoms): 1,332 s on 32 vCPUs (AMD EPYC)."]}